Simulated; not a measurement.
{"formula": "CaSb2O4", "space_group": "C2/m", "property": "infrared spectrum", "method": {"name": "r²SCAN+rVV10, from the harmonic vibrations at Γ and the Born charges, with the response to a field in r²SCAN", "program": "dft", "known_error": "In our tests of r²SCAN on 200 measured infrared and Raman lines of 41 crystals, half of the frequencies were within 1.6% and nine in ten within 7%, soft ones worst, but no intensity was compared with a measurement."}, "notes": ["By symmetry, the optical modes are 14Ag + 7Bg, seen in Raman spectra alone; and 6Au + 12Bu, seen in infrared spectra alone.", "Only a few kinds of bond are examined in naming a mode's motion, so it may also stretch others.", "The lines are at their harmonic, transverse frequencies. Stability away from Γ wasn't calculated. Intensities are areas, averaged over directions and for a mole of the formula as it's written. A relative one has the largest as 100, and is null where symmetry forbids the line. Brackets give the direction of the field that is absorbed. Only the main shares of the kinetic energy are given.", "The values leave out spin–orbit coupling.", "The remaining notes are on the crystal's structure and ground state.", "The gap in r²SCAN+rVV10 is typically 20 to 30% too narrow, by our tests."], "caution": "The crystal's structure or ground state is in some doubt; see the notes after the results.", "structure": {"cell": {"a": 18.975, "b": 4.083, "c": 5.958, "beta": 96.84}, "sites": [["Ca", "4i", 0.2413, 0, 0.2537], ["Sb", "4i", 0.0986, 0, 0.8411], ["Sb", "4i", 0.4127, 0, 0.708], ["O", "4i", 0.1007, 0, 0.1866], ["O", "4i", 0.2, 0, 0.8623], ["O", "4i", 0.3137, 0, 0.5929], ["O", "4i", 0.4046, 0, 0.0474]], "relaxed_in": "r²SCAN+rVV10", "starting_structure": "a guess, made by putting other elements into another crystal's structure, and relaxing or resizing it with learned potentials"}, "values": {"infrared_active_lines": 18, "strongest_line_cm-1": 238, "its_intensity_km_per_mol": 2266, "total_intensity_km_per_mol": 5705, "highest_polar_longitudinal_frequency_cm-1": 762, "lines": [{"frequency_cm-1": 38, "symmetry": "Ag", "relative_intensity": null, "raman_active": true, "kinetic_energy": "Sb 84%, O 15%"}, {"frequency_cm-1": 58, "symmetry": "Bg", "relative_intensity": null, "raman_active": true, "kinetic_energy": "Sb 87%"}, {"frequency_cm-1": 82, "symmetry": "Bu (⊥ b)", "relative_intensity": 0, "raman_active": false, "kinetic_energy": "Sb 52%, O 26%, Ca 22%"}, {"frequency_cm-1": 94, "symmetry": "Ag", "relative_intensity": null, "raman_active": true, "kinetic_energy": "Sb 70%, O 27%"}, {"frequency_cm-1": 107, "symmetry": "Ag", "relative_intensity": null, "raman_active": true, "kinetic_energy": "Sb 76%, O 18%"}, {"frequency_cm-1": 112, "symmetry": "Bg", "relative_intensity": null, "raman_active": true, "kinetic_energy": "Sb 94%"}, {"frequency_cm-1": 116, "symmetry": "Au (∥ b)", "relative_intensity": 0, "raman_active": false, "kinetic_energy": "Sb 97%"}, {"frequency_cm-1": 127, "symmetry": "Au (∥ b)", "relative_intensity": 0, "raman_active": false, "kinetic_energy": "Ca 78%, Sb 17%"}, {"frequency_cm-1": 153, "symmetry": "Bu (⊥ b)", "relative_intensity": 0, "raman_active": false, "kinetic_energy": "Ca 46%, Sb 45%"}, {"frequency_cm-1": 158, "symmetry": "Ag", "relative_intensity": null, "raman_active": true, "kinetic_energy": "Ca 52%, O 30%, Sb 18%"}, {"frequency_cm-1": 172, "symmetry": "Bu (⊥ b)", "relative_intensity": 2, "raman_active": false, "kinetic_energy": "O 74%, Sb 17%"}, {"frequency_cm-1": 177, "symmetry": "Bg", "relative_intensity": null, "raman_active": true, "kinetic_energy": "Ca 96%"}, {"frequency_cm-1": 198, "symmetry": "Ag", "relative_intensity": null, "raman_active": true, "kinetic_energy": "O 59%, Ca 23%, Sb 18%"}, {"frequency_cm-1": 204, "symmetry": "Ag", "relative_intensity": null, "raman_active": true, "kinetic_energy": "Sb 70%, O 18%"}, {"frequency_cm-1": 209, "symmetry": "Bu (⊥ b)", "relative_intensity": 0, "raman_active": false, "kinetic_energy": "Sb 60%, O 40%"}, {"frequency_cm-1": 224, "symmetry": "Bu (⊥ b)", "relative_intensity": 5, "raman_active": false, "kinetic_energy": "O 46%, Ca 31%, Sb 23%"}, {"frequency_cm-1": 235, "symmetry": "Ag", "relative_intensity": null, "raman_active": true, "kinetic_energy": "O 77%"}, {"frequency_cm-1": 238, "symmetry": "Au (∥ b)", "relative_intensity": 100, "raman_active": false, "kinetic_energy": "O 82%", "motion": "stretches Sb–O"}, {"frequency_cm-1": 245, "symmetry": "Bg", "relative_intensity": null, "raman_active": true, "kinetic_energy": "O 88%", "motion": "stretches Sb–O"}, {"frequency_cm-1": 273, "symmetry": "Bu (⊥ b)", "relative_intensity": 10, "raman_active": false, "kinetic_energy": "O 67%, Ca 24%"}, {"frequency_cm-1": 287, "symmetry": "Au (∥ b)", "relative_intensity": 0, "raman_active": false, "kinetic_energy": "O 95%"}, {"frequency_cm-1": 289, "symmetry": "Ag", "relative_intensity": null, "raman_active": true, "kinetic_energy": "Ca 66%, O 28%"}, {"frequency_cm-1": 305, "symmetry": "Bg", "relative_intensity": null, "raman_active": true, "kinetic_energy": "O 97%"}, {"frequency_cm-1": 311, "symmetry": "Au (∥ b)", "relative_intensity": 32, "raman_active": false, "kinetic_energy": "O 98%", "motion": "stretches Sb–O"}, {"frequency_cm-1": 313, "symmetry": "Ag", "relative_intensity": null, "raman_active": true, "kinetic_energy": "O 69%, Ca 23%"}, {"frequency_cm-1": 317, "symmetry": "Bg", "relative_intensity": null, "raman_active": true, "kinetic_energy": "O 99%", "motion": "stretches Sb–O"}, {"frequency_cm-1": 323, "symmetry": "Bu (⊥ b)", "relative_intensity": 8, "raman_active": false, "kinetic_energy": "O 46%, Ca 43%"}, {"frequency_cm-1": 384, "symmetry": "Ag", "relative_intensity": null, "raman_active": true, "kinetic_energy": "O 88%"}, {"frequency_cm-1": 400, "symmetry": "Bu (⊥ b)", "relative_intensity": 5, "raman_active": false, "kinetic_energy": "O 86%"}, {"frequency_cm-1": 510, "symmetry": "Ag", "relative_intensity": null, "raman_active": true, "kinetic_energy": "O 88%", "motion": "stretches Sb–O"}, {"frequency_cm-1": 514, "symmetry": "Bu (⊥ b)", "relative_intensity": 43, "raman_active": false, "kinetic_energy": "O 88%", "motion": "stretches Sb–O"}, {"frequency_cm-1": 551, "symmetry": "Bu (⊥ b)", "relative_intensity": 3, "raman_active": false, "kinetic_energy": "O 99%", "motion": "stretches Sb–O"}, {"frequency_cm-1": 555, "symmetry": "Ag", "relative_intensity": null, "raman_active": true, "kinetic_energy": "O 99%", "motion": "stretches Sb–O"}, {"frequency_cm-1": 617, "symmetry": "Bg", "relative_intensity": null, "raman_active": true, "kinetic_energy": "O 100%", "motion": "stretches Sb–O"}, {"frequency_cm-1": 617, "symmetry": "Au (∥ b)", "relative_intensity": 0, "raman_active": false, "kinetic_energy": "O 100%", "motion": "stretches Sb–O"}, {"frequency_cm-1": 674, "symmetry": "Ag", "relative_intensity": null, "raman_active": true, "kinetic_energy": "O 91%", "motion": "stretches Sb–O"}, {"frequency_cm-1": 677, "symmetry": "Bu (⊥ b)", "relative_intensity": 40, "raman_active": false, "kinetic_energy": "O 91%", "motion": "stretches Sb–O"}, {"frequency_cm-1": 684, "symmetry": "Bu (⊥ b)", "relative_intensity": 3, "raman_active": false, "kinetic_energy": "O 91%", "motion": "stretches Sb–O"}, {"frequency_cm-1": 753, "symmetry": "Ag", "relative_intensity": null, "raman_active": true, "kinetic_energy": "O 91%", "motion": "stretches Sb–O"}]}, "ground_state": {"method": "r²SCAN+rVV10", "program": "dft", "energy_above_hull_meV_per_atom": 16, "magnetic_order": "none"}, "notes_on_the_results": {"notes": ["The Born charges, as means over directions and each element's atoms, are 2.51 for Ca, 3.29 for Sb and −2.27 for O. A line's dipole needn't follow from the mean Born charges, since their principal values run from 2.35 to 4.64 for Sb and from −4.28 to −0.89 for O.", "The remaining notes are on the crystal's structure and ground state.", "Learned potentials relaxed some other structures of this formula and put them higher, and DFT didn't calculate them, so one may still be lower."]}, "run_times": {"this_property": ["r²SCAN+rVV10 finite-difference Γ-point phonons with their ground state (14 atoms, 48 k-points): 40 s on 16 vCPUs (AMD EPYC).", "r²SCAN DFPT permittivity and Born charges with their ground state (14 atoms, 48 k-points, further k-points of its own for the field's response): 22 s on 16 vCPUs (Intel Xeon).", "Together these used 17 vCPU-minutes."]}}